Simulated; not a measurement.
{"material": "amorphous Si₅₁Al₃₉Ti₁₀ oxide", "family": "silicate, aluminate and oxynitride glasses", "design": {"Al": 39, "Mg": 0, "Sr": 0, "La": 0, "Y": 0, "Sc": 0, "Ta": 0, "Ti": 10, "nitrogen": 0}, "nominal_atomic_percent": {"Si": 18.18, "Al": 13.9, "Ti": 3.56, "O": 64.35}, "method": "One small cell of this glass, which a learned potential quenched from the melt. r²SCAN in the DFT code relaxed the atoms without spin, in a cell whose volume the potential had set, and HSE06 was run on the result. A gap lies between a cell's highest filled and lowest empty levels at Γ, so tail and defect states count. The formation energy is from the elements' crystals and O₂ and N₂ molecules, with no correction. The quench is many orders of magnitude faster than any real melt's, and the glass has no hydrogen or pores, so a deposited film may be denser or lighter. This composition may crystallise or unmix when it is really melted.", "check_against_measurements": "None of these values has been checked against measurements.", "atoms_in_the_cell": {"Al": 12, "O": 52, "Si": 14, "Ti": 3}, "shows_crystalline_order": false, "formation_energy_ev_per_atom": -2.991, "r2scan_gap_ev": 3.027, "hse06_gap_ev": 4.416, "relaxation": {"converged": true, "steps": 8, "energy_change_ev": -0.127, "largest_force_left_ev_per_angstrom": 0.052}, "structure_from_the_learned_potential": {"cubic_cell_side_angstrom": 10.396, "positions_angstrom": {"Al": [[2.134, 0.338, 4.992], [3.417, 9.189, 2.51], [5.547, 0.064, 8.602], [1.194, 5.131, 3.841], [8.407, 8.949, 8.36], [3.575, 4.209, 1.418], [5.183, 1.367, 1.457], [7.744, 8.331, 4.018], [7.425, 0.082, 5.959], [8.232, 5.733, 3.132], [3.954, 4.883, 6.702], [5.452, 0.445, 4.052]], "O": [[4.746, 10.331, 2.444], [7.576, 4.139, 3.416], [6.808, 3.554, 8.966], [8.998, 0.371, 1.09], [8.763, 9.744, 4.774], [2.51, 9.564, 1.128], [7.057, 9.977, 7.687], [7.175, 6.147, 9.297], [1.481, 0.599, 6.596], [4.277, 3.314, 6.101], [6.104, 1.126, 10.135], [4.01, 6.07, 5.44], [0.147, 8.769, 0.516], [3.886, 0.95, 5.016], [0.656, 0.801, 4.134], [6.404, 9.438, 4.678], [6.198, 1.727, 2.957], [4.024, 2.565, 1.376], [5.948, 7.313, 0.958], [1.951, 9.324, 8.952], [0.823, 5.439, 10.008], [2.867, 6.964, 8.988], [7.43, 2.839, 1.14], [8.327, 6.054, 1.284], [0.82, 0.862, 10.192], [1.278, 4.089, 5.239], [6.217, 1.386, 5.588], [8.721, 1.759, 3.407], [8.523, 8.56, 2.427], [9.027, 1.296, 6.025], [7.57, 5.234, 6.923], [9.686, 10.117, 8.268], [10.039, 5.255, 2.934], [3.249, 4.618, 10.152], [4.667, 1.212, 7.681], [10.208, 2.966, 1.01], [1.609, 6.729, 4.359], [6.691, 6.85, 3.34], [4.781, 5.229, 2.154], [8.608, 7.65, 7.284], [10.131, 5.55, 6.747], [1.943, 4.559, 2.256], [5.095, 5.271, 7.917], [8.549, 6.756, 4.82], [2.97, 8.308, 6.691], [8.1, 8.423, 10.192], [4.576, 9.047, 8.78], [2.212, 4.873, 7.628], [4.153, 7.648, 2.971], [8.732, 1.914, 9.511], [2.647, 9.302, 4.102], [0.316, 3.017, 7.571]], "Si": [[3.154, 8.425, 8.318], [7.368, 6.888, 0.295], [7.239, 2.401, 9.984], [5.355, 6.696, 2.382], [0.807, 4.33, 6.761], [2.301, 5.498, 9.25], [1.398, 9.712, 0.003], [9.071, 9.139, 1.061], [9.831, 1.542, 0.293], [7.527, 2.687, 2.793], [9.5, 0.818, 4.472], [8.712, 6.308, 6.427], [6.627, 5.033, 8.248], [4.718, 1.809, 6.214]], "Ti": [[0.007, 1.147, 7.406], [3.062, 7.514, 4.982], [0.322, 4.679, 1.246]]}}, "structure_relaxed_by_dft": {"cubic_cell_side_angstrom": 10.396, "positions_angstrom": {"Al": [[2.122, 0.337, 4.929], [3.435, 9.168, 2.49], [5.531, 0.061, 8.591], [1.215, 5.139, 3.857], [8.433, 8.966, 8.356], [3.582, 4.194, 1.397], [5.148, 1.363, 1.459], [7.704, 8.322, 4.005], [7.402, 0.067, 5.944], [8.241, 5.718, 3.165], [3.98, 4.901, 6.698], [5.436, 0.45, 4.05]], "O": [[4.769, 10.309, 2.437], [7.571, 4.131, 3.44], [6.77, 3.543, 8.953], [8.967, 0.362, 1.072], [8.728, 9.737, 4.768], [2.557, 9.581, 1.093], [7.059, 9.976, 7.687], [7.224, 6.112, 9.313], [1.429, 0.591, 6.526], [4.287, 3.324, 6.114], [6.09, 1.134, 10.131], [3.998, 6.075, 5.428], [0.172, 8.794, 0.55], [3.869, 0.984, 5.001], [0.637, 0.771, 4.055], [6.373, 9.426, 4.68], [6.151, 1.76, 2.956], [3.959, 2.531, 1.368], [5.975, 7.249, 0.959], [1.943, 9.382, 8.935], [0.843, 5.416, 10.064], [2.825, 7.005, 9.03], [7.393, 2.868, 1.15], [8.376, 6.016, 1.298], [0.818, 0.892, 10.246], [1.345, 4.09, 5.246], [6.204, 1.37, 5.571], [8.669, 1.734, 3.42], [8.505, 8.553, 2.416], [9.07, 1.285, 6.016], [7.597, 5.225, 6.925], [9.688, 10.146, 8.283], [10.047, 5.249, 2.984], [3.301, 4.66, 10.145], [4.649, 1.196, 7.663], [10.167, 2.952, 1.061], [1.607, 6.746, 4.382], [6.694, 6.825, 3.345], [4.787, 5.189, 2.179], [8.621, 7.656, 7.285], [10.16, 5.555, 6.709], [1.913, 4.583, 2.221], [5.126, 5.314, 7.904], [8.556, 6.754, 4.827], [2.971, 8.307, 6.704], [8.133, 8.394, 10.193], [4.56, 9.05, 8.804], [2.23, 4.904, 7.642], [4.158, 7.618, 2.945], [8.726, 1.954, 9.528], [2.676, 9.309, 4.072], [0.35, 3.028, 7.555]], "Si": [[3.133, 8.444, 8.322], [7.404, 6.857, 0.31], [7.224, 2.416, 9.996], [5.36, 6.658, 2.384], [0.845, 4.339, 6.76], [2.305, 5.511, 9.273], [1.41, 9.741, 0.007], [9.078, 9.133, 1.065], [9.809, 1.545, 0.307], [7.496, 2.692, 2.806], [9.496, 0.794, 4.455], [8.733, 6.304, 6.432], [6.645, 5.038, 8.243], [4.715, 1.817, 6.205]], "Ti": [[0.023, 1.161, 7.387], [3.068, 7.514, 4.987], [0.27, 4.681, 1.266]]}}, "run_times": ["a learned potential's quench at 7 K/ps in LAMMPS, 4 melts to a run, 4 runs (401 to 404 atoms): 4,588 to 4,713 s each on 4 vCPUs (AMD EPYC).", "a learned potential's quench of 6 small cells in LAMMPS (84 atoms): 274 s on 4 vCPUs (AMD EPYC).", "r²SCAN relaxation, 6 runs (79 to 84 atoms): 38 to 105 s each on 16 vCPUs (AMD EPYC).", "r²SCAN single point, 6 runs (79 to 84 atoms): 6 to 11 s each on 16 vCPUs (AMD EPYC).", "HSE06 single point, 6 runs (79 to 84 atoms): 13 to 35 s each on 16 vCPUs (AMD EPYC)."]}